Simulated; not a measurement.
{"series": "Single impacts of Ar on Mo(110), with half a layer of O in threefold hollows (2×1), along the normal, aimed at point 1 of an evenly scattered sequence", "what_changes": "the impact's energy", "about": "These values are gathered from the members' own records, and the series may have further members that aren't given here. A pair of members is compared in the methods that have both. The methods disagree on it if two put it in opposite orders, each by more than any stated margin, and it's otherwise too close to tell if one is within that margin. Signs are counted likewise. A percentage is null where the mean size is within the margin. Agreement between methods doesn't show that they're right.", "quantities": [{"quantity": "the share of its energy that the projectile takes away, in %", "methods_and_checks": ["Each value is from one trajectory of a neutral atom into a slab at rest, by Born–Oppenheimer dynamics in VASP in the functional that is named. It hasn't been checked against measurements. The periodic cells are small, which can change what leaves and the damage. Such cells were tested against much larger ones with Ar, on a learned potential. Where either cell lost an atom off its top, both lost as many in about 70%. The counts of broken bonds differed by 28% of their mean. Bonds are judged by distance."], "members": [{"member": "15 eV", "note": "In r²SCAN: The Ar is reflected, and keeps 5.19 eV (34.6% of its energy). Nothing else leaves within 301 fs. No bond is left broken or new.", "r²SCAN": 34.6}, {"member": "25 eV", "note": "In r²SCAN: The Ar is reflected, and keeps 7.45 eV (29.8% of its energy). Nothing else leaves within 341 fs. No bond is left broken or new.", "r²SCAN": 29.8}, {"member": "35 eV", "note": "In r²SCAN: The Ar is reflected, and keeps 8.26 eV (23.6% of its energy). Nothing else leaves within 362 fs. No bond is left broken or new.", "r²SCAN": 23.6}, {"member": "50 eV", "note": "In r²SCAN: The Ar is reflected, and keeps 5.36 eV (10.7% of its energy). Nothing else leaves within 700 fs. Once relaxed, atoms of the slab that have moved by over 1 Å: 2 O (the deepest began 1.1 Å above the host's top). The furthest move is 3.24 Å. Bonds between its remaining atoms that are broken: 3 Mo–O. New ones: 3 Mo–O (2.01 to 2.11 Å). Its own record lists a doubt.", "r²SCAN": 10.7, "PBEsol": 7.0, "RPBE": 10.7}]}, {"quantity": "the projectile's greatest depth beneath the host's highest atom, in Å", "methods_and_checks": ["Each value is from one trajectory of a neutral atom into a slab at rest, by Born–Oppenheimer dynamics in VASP in the functional that is named. It hasn't been checked against measurements."], "members": [{"member": "15 eV", "r²SCAN": -1.12}, {"member": "25 eV", "r²SCAN": -0.88}, {"member": "35 eV", "r²SCAN": -0.68}, {"member": "50 eV", "note": "Its own record lists a doubt.", "r²SCAN": -0.36, "PBEsol": -0.28, "RPBE": -0.35}]}, {"quantity": "the greatest kinetic energy of any of the slab's atoms, in eV", "methods_and_checks": ["Each value is from one trajectory of a neutral atom into a slab at rest, by Born–Oppenheimer dynamics in VASP in the functional that is named. It hasn't been checked against measurements."], "members": [{"member": "15 eV", "r²SCAN": 4.55}, {"member": "25 eV", "r²SCAN": 7.89}, {"member": "35 eV", "r²SCAN": 10.86}, {"member": "50 eV", "note": "Its own record lists a doubt.", "r²SCAN": 14.72, "PBEsol": 14.35, "RPBE": 14.42}]}, {"quantity": "the potential energy at the step with the greatest force on the projectile, in eV", "methods_and_checks": ["Single points in VASP on structures from one r²SCAN trajectory for each member, counted from the slab at rest and the projectile far away. All the methods share those structures, and what an impact leaves is partly chance, so their agreement doesn't make a jump between members a trend. No such energy has been checked against a measurement."], "members": [{"member": "15 eV", "r²SCAN": 9.95, "r²SCAN+rVV10": 9.72, "PBEsol": 9.12, "RPBE": 10.62}, {"member": "25 eV", "r²SCAN": 15.11, "r²SCAN+rVV10": 14.88, "PBEsol": 14.09, "RPBE": 15.79}, {"member": "35 eV", "r²SCAN": 18.83, "r²SCAN+rVV10": 18.61, "PBEsol": 17.73, "RPBE": 19.51}, {"member": "50 eV", "note": "Its own record lists a doubt.", "r²SCAN": 24.35, "r²SCAN+rVV10": 24.13, "PBEsol": 23.14, "RPBE": 25.04}], "agreement": {"margin": 0.2, "all methods": {"on_each_member's_sign": {"agree": 4, "disagree": 0}, "on_each_pair's_order": {"agree": 6, "disagree": 0}}, "r²SCAN+rVV10 against r²SCAN": {"on_each_member's_sign": {"agree": 4, "disagree": 0}, "on_each_pair's_order": {"agree": 6, "disagree": 0}, "mean_difference": -0.225, "mean_absolute_difference_as_percent_of_the_mean_size": 1.3, "mean_absolute_difference_in_changes_between_members_as_percent_of_their_mean_size": 0.1}, "PBEsol against r²SCAN": {"on_each_member's_sign": {"agree": 4, "disagree": 0}, "on_each_pair's_order": {"agree": 6, "disagree": 0}, "mean_difference": -1.04, "mean_absolute_difference_as_percent_of_the_mean_size": 6.1, "mean_absolute_difference_in_changes_between_members_as_percent_of_their_mean_size": 2.6}, "RPBE against r²SCAN": {"on_each_member's_sign": {"agree": 4, "disagree": 0}, "on_each_pair's_order": {"agree": 6, "disagree": 0}, "mean_difference": 0.68, "mean_absolute_difference_as_percent_of_the_mean_size": 4.0, "mean_absolute_difference_in_changes_between_members_as_percent_of_their_mean_size": 0.1}}}]}